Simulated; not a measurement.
{"material": "R-3m Sb(0001) on Cc Cu₂GeS₃(010)", "family": "metals on semiconductors and insulators", "design": {"substrate": "Cu2GeS3", "film": "Sb", "fit": 1}, "method": "One abrupt interface between two stoichiometric slabs in vacuum, at 0 K, with the film strained to the substrate. Indices are on the axes of each space group's standard setting. Each crystal was relaxed beforehand in r²SCAN+rVV10 in VASP. The learned potential PET-MAD ranked its faces and endings, and with D3 chose the arrangement, and but for magnetic metals and some other magnets set the film's thinning and inner displacements and each slab's far face, which DFT holds as they are. r²SCAN+rVV10 in our DFT code (PAW, 480 eV, dipole correction) relaxed up to 6 Å on each side of the interface, and the same atoms of each slab alone, for up to three pairs of endings. The values are those of the pair with the highest work of separation less the cost of its two cuts, which is the potential's less what the bare slabs gain in DFT. Band edges are those of the unstrained bulk crystals in HSE06, plus any spin–orbit shift from r²SCAN in VASP, lined up by the atoms' potentials in each slab's middle, and followed to the interface along any field there.", "check_against_measurements": {"summary": "The barriers were compared with published measurements on 249 pairs, whatever face was measured and with a pair's two barriers related by its measured gap, and were 0.45 eV off for electrons and 0.53 for holes (root mean square), with the largest misses on wide gaps. Their differences between two substrates under one metal beat predicting none, though for electrons only narrowly without the gaps of over 5 eV, but those between two metals on one substrate didn't: they were 0.44 eV off against 0.38, though 70% of those measured at 0.2 eV or more had the right sign. The works were compared with those of 62 pairs, mostly from liquid drops on ceramics or glass and then raised by 28% (the median by which the solid metals' calculated surface energies exceed their liquids' measured surface tensions), and were 0.76 J/m² too high on average, most of all on nitrides, SiC and diamond, and their differences were worse than predicting none (1.04 against 0.54 J/m²). The dipole is unchecked. Where two metals' barriers were calculated to differ by 0.65 eV or more, the measured difference was typically a third of that, so a ranking of metals is the calculation's, and may not hold in real contacts. The 25 electron barriers that were calculated at 0.6 eV or less, with 1.5 eV or more for holes, were 0.5 eV too low on average. About a fifth of the library was added after this comparison: most of its magnets, ordered alloys and semimetals, every crystal of over 24 atoms, and those with Pr, Nd or a noble gas. Eleven electron barriers with those metals, seven of them Cr's, were then 0.77 eV off, or 0.43 without Cr on BN, which was 2.2 eV too low. Three more were stopped unfinished.", "properties": {"electron barrier": {"bar": "missed, with an error in a change of substrate of 0.63 eV, against a bar of 0.40 and 1.31 for predicting no change", "least_change_taken_as_resolved": "0.65 eV"}, "hole barrier": {"bar": "missed, with an error in a change of substrate of 0.80 eV, against a bar of 0.40 and 1.71 for predicting no change", "least_change_taken_as_resolved": "0.8 eV"}}, "failed": {"a barrier's change between two metals on one substrate": "an error of 0.44 eV, against a bar of 0.40 and 0.38 for predicting no change", "work of separation": "an error in a change of 1.04 J/m², against a bar of 0.45 and 0.54 for predicting no change"}}, "known_limit": "Against measurements of liquid metals on crystals with a gap, this method's works of separation did worse than predicting no change. They are those of ideal, clean faces, and can be many times the measured ones, above all on diamond, SiC and nitrides. Our DFT code often warns that a k-mesh, which is shifted off Γ, lacks the crystal's symmetry. For 107 bulk crystals with that warning, the HSE06 gaps were within 0.1 eV of VASP's. Its effect on the slabs is untested.", "warnings": ["Nothing tests how far the two crystals would react in time, or whether this interface could be grown. Other faces, endings or oxygen contents can give very different values."], "caution": "Some of these results are doubtful; see the notes after them.", "substrate": {"formula": "Cu2GeS3", "space_group": "Cc", "lattice_lengths_A": [6.401, 11.17, 6.419], "face": "(010)", "cells_in_the_ending": 1, "outer_planes_before_relaxing": "CuGeS₂, Cu₂S₂ at 1.9 Å", "on_the_relaxed_bare_face": "each element's outermost atom lies at a depth of 0.0 Å for S, 0.7 Å for Ge and 0.8 Å for Cu", "hse06_gap_eV": 1.23, "r2scan_rvv10_gap_without_spin_orbit_coupling_eV": 0.46, "spin_orbit_coupling_included": true, "bare_ionisation_energy_eV": 5.76, "bare_electron_affinity_eV": 4.53}, "film": {"formula": "Sb", "space_group": "R-3m", "lattice_lengths_A": [4.33, 4.33, 11.337], "face": "(0001)", "cells_in_the_ending": 1, "outer_planes_before_relaxing": "Sb, Sb at 1.5 Å", "note": "The lattice lengths are the unstrained crystal's, and the bare levels the strained film's.", "bare_work_function_eV": 4.43}, "fit": "7 cells of Sb(0001) on 3 of Cu₂GeS₃(010), with [10-10] along [101], in 116.5 Å² and 200 atoms; the film is strained by +3.4% and −0.8% in the plane and −1.8% along its normal", "values": {"electron_barrier_eV": 0.6, "hole_barrier_eV": 0.63, "work_of_separation_J_per_m2": 0.43, "shortest_distance_across_A": 2.68, "interface_dipole_eV": -0.7}, "standard_errors": {"electron_barrier_eV": 0.2, "hole_barrier_eV": 0.2, "interface_dipole_eV": 0.2}, "definitions": {"electron_barrier_eV": "The substrate's conduction edge less the Fermi level.", "hole_barrier_eV": "The Fermi level less the substrate's valence edge.", "work_of_separation_J_per_m2": "The energy to part the interface into two relaxed slabs, with the film still strained.", "shortest_distance_across_A": "The shortest distance between an atom of the substrate and one of the film.", "interface_dipole_eV": "How far joining raises the film's levels against the substrate's, from where a common vacuum level puts them.", "standard_errors": "Rough allowances for tied endings, a field in a slab, charge in r²SCAN's bands or a semimetal's gap on the k-mesh. They aren't statistical, and leave out the method's own error."}, "search": ["the learned potential PET-MAD, with D3's dispersion, relaxed 32 placings, and has a work of separation of 0.50 J/m² for this one", "Cu₂GeS₃ ends, before relaxing and in one cell of its face, in CuGeS₂, Cu₂S₂ at 1.9 Å", "Sb ends, before relaxing and in one cell of its face, in Sb, Sb at 1.5 Å"], "other_endings": [], "bonding": "shortest distance across 2.68 Å (Sb–Cu, the film's atom first); contacts within 1.17 times their covalent radii and 0.7 Å of both atoms' shortest: Sb–Cu 0.9 per nm² at 2.68 Å, Sb–Ge 2.6 per nm² at 2.78–2.91 Å", "structure": {"cell_A": [[-4.305, 6.067, 0.0], [-14.897, -6.067, 0.0], [0.0, 0.0, 50.4]], "symbols": "S S Cu Ge S Cu Cu S Ge Cu S S S S Cu Ge S Cu Cu S Ge Cu S S S S Cu Ge S Cu Cu S Ge Cu S S S S Cu Ge S Cu Cu S Ge Cu S S S S Cu Ge S Cu Cu S Ge Cu S S S S Cu Ge S Cu Cu S Ge Cu S S S S Cu Ge S Cu Cu S Ge Cu S S S S Cu Ge S Cu Cu S Ge Cu S S S S Cu Ge S Cu Cu S Ge Cu S S S S Cu Ge S Cu Cu S Ge Cu S S S S Cu Ge S Cu Cu S Ge Cu S S S S Cu Ge S Cu Cu S Ge Cu S S Sb Sb Sb Sb Sb Sb Sb Sb Sb Sb Sb Sb Sb Sb Sb Sb Sb Sb Sb Sb Sb Sb Sb Sb Sb Sb Sb Sb Sb Sb Sb Sb Sb Sb Sb Sb Sb Sb Sb Sb Sb Sb Sb Sb Sb Sb Sb Sb Sb Sb Sb Sb Sb Sb Sb Sb", "substrate_atoms": 144, "positions_from_the_learned_potential_A": [[-4.15, -0.78, 7.27], [-6.32, 2.34, 7.36], [-5.97, 0.24, 8.05], [-8.18, 3.26, 7.95], [-9.55, 2.24, 9.31], [-3.23, -0.06, 9.26], [-11.72, 2.99, 9.34], [-5.34, 5.29, 9.41], [-6.32, -0.13, 11.19], [-8.55, 3.04, 11.22], [-4.2, -0.74, 11.22], [-6.39, 2.22, 11.23], [-5.35, 5.26, 13.08], [-9.55, 2.28, 13.1], [-3.2, -0.0, 13.11], [-11.66, 2.92, 13.14], [-6.38, 2.26, 14.92], [-6.37, -0.0, 14.93], [-8.52, 3.03, 14.98], [-4.22, -0.77, 14.99], [-3.11, -0.12, 16.77], [-11.75, 3.03, 16.8], [-5.3, 5.31, 16.8], [-9.6, 2.22, 16.83], [-4.25, -0.81, 18.67], [-6.35, 2.28, 18.69], [-6.4, -0.0, 18.7], [-8.46, 2.92, 18.72], [-9.58, 2.26, 20.51], [-3.17, -0.0, 20.52], [-11.72, 3.03, 20.56], [-5.33, 5.3, 20.57], [-6.31, -0.12, 22.36], [-8.55, 3.03, 22.38], [-4.2, -0.76, 22.39], [-6.4, 2.22, 22.41], [-5.35, 5.26, 24.26], [-9.55, 2.29, 24.25], [-3.23, -0.03, 24.33], [-11.66, 2.92, 24.31], [-6.39, 2.26, 26.09], [-6.37, -0.02, 26.12], [-8.56, 2.97, 26.18], [-4.25, -0.83, 26.19], [-3.14, 0.03, 27.93], [-11.49, 3.11, 27.75], [-5.32, 5.43, 28.02], [-9.51, 2.1, 28.01], [-16.95, -0.78, 7.27], [-14.82, -3.73, 7.36], [-14.47, -5.83, 8.05], [-16.68, -2.81, 7.95], [-3.15, 2.24, 9.31], [-16.03, -0.06, 9.26], [-5.32, 2.99, 9.34], [-13.84, -0.78, 9.41], [-4.22, 5.94, 11.19], [-17.04, -3.03, 11.22], [-17.0, -0.74, 11.22], [-14.89, -3.85, 11.23], [-13.85, -0.81, 13.08], [-3.15, 2.28, 13.1], [-16.0, -0.0, 13.11], [-5.26, 2.92, 13.14], [-14.87, -3.8, 14.92], [-19.17, -0.0, 14.93], [-17.02, -3.04, 14.98], [-17.03, -0.77, 14.99], [-15.91, -0.12, 16.77], [-5.35, 3.03, 16.8], [-13.8, -0.76, 16.8], [-3.2, 2.22, 16.83], [-17.05, -0.81, 18.67], [-14.85, -3.79, 18.69], [-4.3, 6.07, 18.7], [-16.96, -3.15, 18.72], [-3.18, 2.26, 20.51], [-15.97, -0.0, 20.52], [-5.32, 3.03, 20.56], [-13.83, -0.77, 20.57], [-19.11, -0.12, 22.36], [-2.15, 3.03, 22.38], [-17.0, -0.76, 22.39], [-14.9, -3.84, 22.41], [-13.87, -0.82, 24.23], [-3.16, 2.26, 24.25], [-16.05, -0.04, 24.33], [-5.26, 2.92, 24.31], [-14.9, -3.81, 26.08], [-19.13, -0.02, 26.12], [-17.03, -2.99, 26.11], [-16.99, -0.74, 26.26], [-15.78, 0.12, 27.99], [-5.0, 3.28, 27.53], [-13.69, -0.65, 27.96], [-3.08, 2.24, 27.99], [-10.55, -0.78, 7.27], [-12.72, 2.34, 7.36], [-12.37, 0.24, 8.05], [-10.28, -2.81, 7.95], [-11.64, -3.83, 9.31], [-9.63, -0.06, 9.26], [-13.81, -3.08, 9.34], [-7.44, -0.78, 9.41], [-12.72, -0.13, 11.19], [-10.64, -3.03, 11.22], [-10.6, -0.74, 11.22], [-12.79, 2.22, 11.23], [-7.45, -0.81, 13.08], [-11.65, -3.79, 13.1], [-9.6, -0.0, 13.11], [-13.76, -3.15, 13.14], [-12.78, 2.26, 14.92], [-12.77, -0.0, 14.93], [-10.62, -3.04, 14.98], [-10.63, -0.77, 14.99], [-9.51, -0.12, 16.77], [-13.85, -3.03, 16.8], [-7.4, -0.76, 16.8], [-11.7, -3.84, 16.83], [-10.65, -0.81, 18.67], [-12.75, 2.28, 18.69], [-12.8, -0.0, 18.7], [-10.56, -3.15, 18.72], [-11.67, -3.8, 20.51], [-9.57, -0.0, 20.52], [-13.82, -3.04, 20.56], [-7.43, -0.77, 20.57], [-12.71, -0.12, 22.36], [-10.65, -3.03, 22.38], [-10.6, -0.76, 22.39], [-12.8, 2.22, 22.41], [-7.44, -0.8, 24.24], [-11.66, -3.83, 24.23], [-9.57, 0.03, 24.25], [-13.75, -3.16, 24.31], [-12.79, 2.26, 26.08], [-12.72, -0.01, 26.03], [-10.63, -3.03, 26.09], [-10.61, -0.79, 26.06], [-9.66, -0.17, 27.98], [-13.62, -2.86, 27.65], [-7.48, -0.74, 27.95], [-11.59, -3.7, 28.02], [-2.54, 1.67, 43.13], [-14.91, -4.09, 41.66], [-1.14, -0.29, 39.35], [-17.82, 0.03, 37.89], [-14.94, -4.03, 35.67], [-1.18, -0.26, 34.22], [-2.58, 1.85, 31.94], [-15.03, -3.93, 30.3], [-17.77, -0.06, 43.13], [-15.25, 0.25, 41.66], [-16.37, -2.02, 39.35], [-13.85, -1.7, 37.89], [-15.27, 0.3, 35.67], [-16.29, -1.99, 34.13], [-18.05, 0.16, 32.02], [-15.51, 0.32, 30.7], [-9.82, -3.53, 43.13], [-11.6, 2.85, 41.66], [-12.73, 0.58, 39.35], [-10.21, 0.9, 37.89], [-11.63, 2.9, 35.67], [-12.74, 0.63, 34.18], [-9.88, -3.25, 31.88], [-11.68, 2.94, 30.44], [-13.79, -1.8, 43.13], [-11.27, -1.49, 41.66], [-12.4, -3.75, 39.35], [-9.88, -3.44, 37.89], [-11.3, -1.43, 35.67], [-12.43, -3.72, 34.2], [-14.01, -1.79, 31.93], [-11.16, -1.18, 30.21], [-6.18, -0.93, 43.13], [-3.66, -0.62, 41.66], [-9.09, 3.18, 39.35], [-6.57, 3.5, 37.89], [-3.69, -0.57, 35.67], [-9.1, 3.22, 34.21], [-6.35, -0.82, 31.94], [-3.76, -0.48, 30.6], [-10.15, 0.8, 43.13], [-7.63, 1.11, 41.66], [-8.76, -1.15, 39.35], [-6.23, -0.84, 37.89], [-7.66, 1.17, 35.67], [-8.78, -1.14, 34.17], [-10.12, 0.96, 31.89], [-7.6, 1.31, 30.4], [-6.51, 3.4, 43.13], [-3.99, 3.71, 41.66], [-5.12, 1.45, 39.35], [-2.59, 1.76, 37.89], [-4.02, 3.77, 35.67], [-5.13, 1.5, 34.21], [-6.55, 3.53, 32.01], [-4.08, 3.88, 30.51]], "relaxed_positions_A": [[-4.15, -0.78, 7.27], [-6.32, 2.34, 7.36], [-5.97, 0.24, 8.05], [-8.18, 3.26, 7.95], [-9.55, 2.24, 9.31], [-3.23, -0.06, 9.26], [-11.72, 2.99, 9.34], [-5.34, 5.29, 9.41], [-6.32, -0.13, 11.19], [-8.55, 3.04, 11.22], [-4.2, -0.74, 11.22], [-6.39, 2.22, 11.23], [-5.35, 5.26, 13.08], [-9.55, 2.28, 13.1], [-3.2, -0.0, 13.11], [-11.66, 2.92, 13.14], [-6.38, 2.26, 14.92], [-6.37, -0.0, 14.93], [-8.52, 3.03, 14.98], [-4.22, -0.77, 14.99], [-3.11, -0.12, 16.77], [-11.75, 3.03, 16.8], [-5.3, 5.31, 16.8], [-9.6, 2.22, 16.83], [-4.25, -0.81, 18.67], [-6.35, 2.28, 18.69], [-6.4, -0.0, 18.7], [-8.46, 2.92, 18.72], [-9.58, 2.26, 20.51], [-3.17, -0.0, 20.52], [-11.72, 3.03, 20.56], [-5.33, 5.3, 20.57], [-6.31, -0.12, 22.36], [-8.55, 3.03, 22.38], [-4.2, -0.76, 22.39], [-6.4, 2.22, 22.41], [-5.35, 5.27, 24.27], [-9.55, 2.29, 24.26], [-3.21, -0.01, 24.32], [-11.67, 2.92, 24.32], [-6.41, 2.26, 26.08], [-6.36, -0.0, 26.12], [-8.56, 3.0, 26.16], [-4.24, -0.81, 26.19], [-3.12, 0.05, 27.92], [-11.48, 3.13, 27.78], [-5.31, 5.42, 28.03], [-9.5, 2.13, 28.0], [-16.95, -0.78, 7.27], [-14.82, -3.73, 7.36], [-14.47, -5.83, 8.05], [-16.68, -2.81, 7.95], [-3.15, 2.24, 9.31], [-16.03, -0.06, 9.26], [-5.32, 2.99, 9.34], [-13.84, -0.78, 9.41], [-4.22, 5.94, 11.19], [-17.04, -3.03, 11.22], [-17.0, -0.74, 11.22], [-14.89, -3.85, 11.23], [-13.85, -0.81, 13.08], [-3.15, 2.28, 13.1], [-16.0, -0.0, 13.11], [-5.26, 2.92, 13.14], [-14.87, -3.8, 14.92], [-19.17, -0.0, 14.93], [-17.02, -3.04, 14.98], [-17.03, -0.77, 14.99], [-15.91, -0.12, 16.77], [-5.35, 3.03, 16.8], [-13.8, -0.76, 16.8], [-3.2, 2.22, 16.83], [-17.05, -0.81, 18.67], [-14.85, -3.79, 18.69], [-4.3, 6.07, 18.7], [-16.96, -3.15, 18.72], [-3.18, 2.26, 20.51], [-15.97, -0.0, 20.52], [-5.32, 3.03, 20.56], [-13.83, -0.77, 20.57], [-19.11, -0.12, 22.36], [-2.15, 3.03, 22.38], [-17.0, -0.76, 22.39], [-14.9, -3.84, 22.41], [-13.87, -0.81, 24.24], [-3.15, 2.27, 24.26], [-16.03, -0.02, 24.32], [-5.26, 2.92, 24.31], [-14.91, -3.8, 26.08], [-19.13, -0.02, 26.14], [-17.03, -2.97, 26.12], [-16.98, -0.73, 26.27], [-15.76, 0.16, 27.96], [-5.0, 3.28, 27.5], [-13.68, -0.65, 27.96], [-3.09, 2.26, 28.0], [-10.55, -0.78, 7.27], [-12.72, 2.34, 7.36], [-12.37, 0.24, 8.05], [-10.28, -2.81, 7.95], [-11.64, -3.83, 9.31], [-9.63, -0.06, 9.26], [-13.81, -3.08, 9.34], [-7.44, -0.78, 9.41], [-12.72, -0.13, 11.19], [-10.64, -3.03, 11.22], [-10.6, -0.74, 11.22], [-12.79, 2.22, 11.23], [-7.45, -0.81, 13.08], [-11.65, -3.79, 13.1], [-9.6, -0.0, 13.11], [-13.76, -3.15, 13.14], [-12.78, 2.26, 14.92], [-12.77, -0.0, 14.93], [-10.62, -3.04, 14.98], [-10.63, -0.77, 14.99], [-9.51, -0.12, 16.77], [-13.85, -3.03, 16.8], [-7.4, -0.76, 16.8], [-11.7, -3.84, 16.83], [-10.65, -0.81, 18.67], [-12.75, 2.28, 18.69], [-12.8, -0.0, 18.7], [-10.56, -3.15, 18.72], [-11.67, -3.8, 20.51], [-9.57, -0.0, 20.52], [-13.82, -3.04, 20.56], [-7.43, -0.77, 20.57], [-12.71, -0.12, 22.36], [-10.65, -3.03, 22.38], [-10.6, -0.76, 22.39], [-12.8, 2.22, 22.41], [-7.44, -0.8, 24.25], [-11.65, -3.82, 24.25], [-9.55, 0.04, 24.23], [-13.75, -3.15, 24.31], [-12.79, 2.26, 26.1], [-12.71, -0.01, 26.05], [-10.63, -3.0, 26.1], [-10.6, -0.76, 26.05], [-9.64, -0.15, 27.97], [-13.6, -2.85, 27.64], [-7.46, -0.72, 27.95], [-11.58, -3.68, 28.03], [-2.51, 1.65, 43.17], [-14.89, -4.11, 41.69], [-1.12, -0.3, 39.39], [-17.8, 0.01, 37.92], [-14.92, -4.05, 35.71], [-1.16, -0.27, 34.24], [-2.6, 1.83, 31.96], [-15.02, -3.93, 30.34], [-17.74, -0.08, 43.17], [-15.22, 0.23, 41.69], [-16.35, -2.04, 39.39], [-13.82, -1.72, 37.92], [-15.25, 0.28, 35.71], [-16.3, -1.98, 34.16], [-18.02, 0.15, 32.06], [-15.5, 0.31, 30.72], [-9.8, -3.55, 43.17], [-11.58, 2.83, 41.69], [-12.71, 0.56, 39.39], [-10.18, 0.88, 37.92], [-11.61, 2.88, 35.71], [-12.72, 0.62, 34.22], [-9.9, -3.26, 31.88], [-11.69, 2.93, 30.44], [-13.77, -1.82, 43.17], [-11.25, -1.51, 41.69], [-12.37, -3.77, 39.39], [-9.85, -3.46, 37.92], [-11.28, -1.45, 35.71], [-12.42, -3.74, 34.22], [-13.96, -1.78, 31.94], [-11.17, -1.17, 30.22], [-6.16, -0.95, 43.17], [-3.63, -0.64, 41.69], [-9.07, 3.16, 39.39], [-6.54, 3.48, 37.92], [-3.66, -0.58, 35.71], [-9.08, 3.22, 34.23], [-6.36, -0.83, 31.95], [-3.76, -0.49, 30.6], [-10.13, 0.78, 43.17], [-7.61, 1.09, 41.69], [-8.73, -1.17, 39.39], [-6.21, -0.86, 37.92], [-7.63, 1.15, 35.71], [-8.77, -1.13, 34.21], [-10.11, 0.96, 31.9], [-7.59, 1.32, 30.41], [-6.49, 3.39, 43.17], [-3.97, 3.69, 41.69], [-5.09, 1.43, 39.39], [-2.57, 1.74, 37.92], [-3.99, 3.75, 35.71], [-5.11, 1.49, 34.23], [-6.53, 3.54, 32.03], [-4.05, 3.89, 30.53]], "largest_force_eV_per_A": 0.03}, "notes_on_the_results": {"warnings": ["The Fermi level has reached r²SCAN's own valence band, whose carriers hold it back, so the barriers are less sure. The edges are read just behind the relaxed atoms.", "Sb has few states at its Fermi level, which its faces, strain or doping can therefore move, and it's calculated without spin–orbit coupling."]}, "run_times": ["structure search with the learned potential PET-MAD and D3 (200 atoms): 329 s on 16 vCPUs (AMD EPYC).", "r²SCAN+rVV10 potentials and edges of a bulk crystal in our DFT code (12 atoms): 20 s on 16 vCPUs (AMD EPYC).", "HSE06 band edges of a bulk crystal in our DFT code (12 atoms): 51 s on 16 vCPUs (AMD EPYC).", "r²SCAN+rVV10 relaxation of a slab in our DFT code, 3 runs (56 to 200 atoms): 51 to 549 s each on 16 vCPUs (Intel Xeon).", "r²SCAN+rVV10 single point of a slab in our DFT code, 2 runs (144 to 200 atoms): 244 to 878 s each on 60 vCPUs (Intel Xeon).", "r²SCAN+rVV10 single point of a slab in our DFT code (56 atoms): 75 s on 16 vCPUs (Intel Xeon)."]}